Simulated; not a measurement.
{"property": "how strain changes a point defect's energies", "host": "zinc-blende GaP", "formula": "GaP", "defect": "Si on a site of Ga paired with Te on a site of P", "symbol": "Si_Ga–Te_P", "method": "Plane-wave PAW DFT, in a supercell of 256 sites with one k-point away from Γ, Gaussian smearing of 0.01 eV and no symmetry, at 0 K and without vibrations, dispersion or spin–orbit coupling. Each charge starts from its own lowest site, structure and spin, which a search of many sites, rebonded shapes and random moves had found in r²SCAN and HSE06, without strain and with an older build. HSE06 relaxed the atoms to 0.005 eV/Å without strain, and to 0.01 at each strain of the series. DD-r²SCAN and r²SCAN each moved the atoms again, without strain. Each method has its own lattice and elastic constants, and its cutoff's middle is 390 eV in HSE06, 450 eV in DD-r²SCAN and 450 eV in r²SCAN. DD-r²SCAN is a dielectric-dependent global hybrid on r²SCAN, whose 10.7% of exact exchange is the inverse of r²SCAN's optical permittivity. G₀W₀ gives only the slope of the host's gap, on r²SCAN's orbitals and lattice and among 6×6×6 k-points. Each relaxed cell was searched for lower electronic states. A strained one starts from the unstrained structure and magnetic order, so another form may come lower under strain. Dipoles come from the stress less the perfect supercell's, averaged over the defect's own symmetry. Charged formation energies have Kumagai and Oba's correction, with r²SCAN's static permittivity and its slope in the strain. Their dipoles take the band edge's own slope, in place of the program's estimated offset.", "known_error": "Against measurements, and as a share of their mean size, HSE06 missed the volumes of 12 dopants in Si, Ge, GaAs and diamond by 20% on average, the pressure shifts of 16 levels in Si, Ge, GaAs and InP by 19%, and the traceless dipoles of 6 defects in Si and diamond by 26%, with every clear sign right. Most of those levels' shifts are largely the band's own. No other host was checked, and so no oxide or nitride.", "definitions": "Strain and stress are positive in tension. The conventional cell's a lies along x and its b in the plane of x and y, and tensors are listed as xx, yy, zz, yz, xz and xy. The elastic dipole is minus the formation energy's slope in the strain, with the atoms' chemical potentials fixed. The relaxation volume is that energy's slope in the pressure, where 1 Å³ is 6.24 meV/GPa. It's the crystal's change of volume at a fixed number of sites. An atom's listed neighbours are only its nearest, and may leave out bonds that are over about a tenth longer. A charged defect's values depend on where its electrons go, and have the Fermi level tied to the valence band's top unless they name the conduction band. Where a strain splits either edge, dipoles and slopes take its mean, while the series takes the highest valence state and the lowest conduction one. Under biaxial strain the crystal is a film on the named plane with a free face, and under uniaxial stress a bar along the named direction with free sides, both by linear elasticity. Slopes are for the printed orientation under each equivalent plane or direction. The series takes at each sign the one that lowers the energy most, as if the defect could turn. Each charge is oriented and turned by itself, so the difference of two charges' printed slopes needn't be a level's.", "notes": ["At the charge +2: In the search this pair lay above its separated parts at every Fermi level, so it isn't bound, and would last only while they can't move."], "host_crystal": {"space_group": "F-43m", "a_b_c_Å": {"HSE06": [5.465, 5.465, 5.465], "DD-r²SCAN": [5.444, 5.444, 5.444], "r²SCAN": [5.452, 5.452, 5.452]}, "volume_per_atom_Å3": {"HSE06": 20.4, "DD-r²SCAN": 20.17, "r²SCAN": 20.26}, "bulk_modulus_GPa": {"HSE06": 88, "DD-r²SCAN": 91, "r²SCAN": 88}, "elastic_constants_in_HSE06_GPa": {"C11": 142, "C12": 61, "C44": 72}, "band_gap_eV": {"HSE06": 2.27, "DD-r²SCAN": 2.35, "r²SCAN": 1.85}, "gap_under_pressure_meV_per_GPa": {"HSE06": -20.1, "DD-r²SCAN": -17.8, "r²SCAN": -19.1, "G₀W₀": -13.3}, "dipole_to_add_per_unit_charge_for_the_conduction_band_in_HSE06_eV": [-1.8, -1.8, -1.8, 0.0, 0.0, 0.0]}, "states": [{"charge": 2, "net_spin_μB": 0, "structure_in_HSE06": {"point_group_within_0.04_Å": "3m", "in_words": "One Si has 3 P at 2.26 Å and 1 Te at 2.55 Å, and lies 0.23 Å from a site of Ga, which in the perfect crystal has 4 neighbours at a mean 2.37 Å. One Te has 1 Si at 2.55 Å and 3 Ga at 2.69 to 2.70 Å, and lies on a site of P, which in the perfect crystal has 4 neighbours at a mean 2.37 Å. The host's other largest moves are Ga by 0.31 Å, Ga by 0.31 Å and Ga by 0.31 Å.", "nearest_atoms_Å": ["Te 0.74 0.74 -0.74", "Si -0.74 -0.74 0.74", "P -1.96 0.71 1.96", "P 0.71 -1.96 1.96", "P -1.96 -1.96 -0.71", "Ga -0.79 2.31 -2.31", "Ga 2.31 2.31 0.79", "Ga 2.31 -0.79 -2.31"]}, "Bader_charges_and_volumes_in_HSE06": "Si +1.89 e and 10.3 Å³; Te -0.65 e and 35.0 Å³; the perfect host's Ga +0.97 e and 14.6 Å³; the perfect host's P -0.97 e and 26.2 Å³", "elastic_dipole_eV": {"HSE06": [8.0, 8.0, 8.0, -0.4, -0.4, 0.4], "DD-r²SCAN": [8.4, 8.4, 8.4, -0.4, -0.4, 0.4], "r²SCAN": [8.6, 8.6, 8.6, -0.4, -0.4, 0.4]}, "relaxation_volume_Å3": {"HSE06": 14.7, "DD-r²SCAN": 14.9, "r²SCAN": 15.6}, "relaxation_volume_with_the_Fermi_level_at_the_conduction_band_Å3": {"HSE06": 8.2, "DD-r²SCAN": 9.2, "r²SCAN": 9.5}, "slopes_of_the_formation_energy": {"meV_per_%_of_biaxial_strain": {"(0 0 1), (0 1 0), (1 0 0)": {"HSE06": -92, "DD-r²SCAN": -97, "r²SCAN": -98}}, "meV_per_%_of_strain_under_uniaxial_stress": {"[1 1 0], [1 0 -1], [0 1 -1]": {"HSE06": -49, "DD-r²SCAN": -51, "r²SCAN": -52}, "[1 -1 0], [0 1 1], [1 0 1]": {"HSE06": -41, "DD-r²SCAN": -44, "r²SCAN": -45}}}}, {"charge": 0, "net_spin_μB": 0, "structure_in_HSE06": {"point_group_within_0.04_Å": "3m", "in_words": "One Si lies between the sites, with 3 P at 2.30 Å. One Te has 3 Ga at 2.61 Å, and lies 0.22 Å from a site of P, which in the perfect crystal has 4 neighbours at a mean 2.37 Å. A site of Ga, which in the perfect crystal has 4 neighbours at a mean 2.37 Å, is empty, with 1 Te at 2.15 Å and 3 P at 2.38 Å from its middle.", "nearest_atoms_Å": ["Te 1.08 1.08 -1.08", "Si -0.92 -0.92 0.92", "P -1.54 1.20 1.54", "P 1.20 -1.54 1.54", "P -1.54 -1.54 -1.20", "Ga -0.23 2.68 -2.68", "Ga 2.68 2.68 0.23", "Ga 2.68 -0.23 -2.68"]}, "Bader_charges_and_volumes_in_HSE06": "Si +1.15 e and 13.5 Å³; Te -0.56 e and 35.7 Å³", "elastic_dipole_eV": {"HSE06": [6.6, 6.6, 6.6, -1.3, -1.3, 1.3], "DD-r²SCAN": [7.2, 7.2, 7.2, -1.5, -1.5, 1.5], "r²SCAN": [7.1, 7.1, 7.1, -1.4, -1.4, 1.4]}, "relaxation_volume_Å3": {"HSE06": 12.0, "DD-r²SCAN": 12.7, "r²SCAN": 13.0}, "slopes_of_the_formation_energy": {"meV_per_%_of_biaxial_strain": {"(0 0 1), (0 1 0), (1 0 0)": {"HSE06": -75, "DD-r²SCAN": -83, "r²SCAN": -82}}, "meV_per_%_of_strain_under_uniaxial_stress": {"[1 1 0], [1 0 -1], [0 1 -1]": {"HSE06": -50, "DD-r²SCAN": -55, "r²SCAN": -54}, "[1 -1 0], [0 1 1], [1 0 1]": {"HSE06": -24, "DD-r²SCAN": -26, "r²SCAN": -26}}}}], "levels": [{"transition": "(+2/0)", "above_the_valence_band_eV": {"HSE06": 1.48, "DD-r²SCAN": 1.51, "r²SCAN": 1.2}, "growth_of_its_distance_from_the_valence_band_meV_per_GPa": {"HSE06": -8, "DD-r²SCAN": -7, "r²SCAN": -8}, "growth_of_its_distance_from_the_conduction_band_meV_per_GPa": {"HSE06": -12, "DD-r²SCAN": -11, "r²SCAN": -11}}], "agreement_of_the_methods": "Each of the defect's volumes and slopes has 3 methods. Of the 11 that aren't close to zero, they agree on every sign, and their range is a median 8% of the largest size. They agree on the order of the charges' volumes.", "series_in_HSE06": {"hydrostatic_pressure": {"volume_change_%": [-1.5, 0.0, 1.5], "pressure_GPa": [1.36, 0.0, -1.27], "band_gap_eV": [2.246, 2.271, 2.295], "charge_+2": {"change_in_formation_energy_meV": [121, 0, -118], "the_same_at_the_conduction_band_meV": [71, 0, -70], "mean_distance_from_Si_to_its_3_nearest_P_Å": [2.252, 2.261, 2.271], "mean_distance_from_Te_to_its_1_nearest_Si_Å": [2.542, 2.553, 2.563]}, "charge_0": {"change_in_formation_energy_meV": [99, 0, -99], "mean_distance_from_Si_to_its_3_nearest_P_Å": [2.285, 2.296, 2.306], "mean_distance_from_Te_to_its_3_nearest_Ga_Å": [2.603, 2.613, 2.623]}, "(+2/0)_above_the_valence_band_eV": [1.468, 1.479, 1.488]}, "biaxial_strain_on_(0 0 1)_unless_another_is_named": {"strain_%": [-2.0, -1.0, 0.0, 1.0, 2.0], "stress_GPa": [-3.21, -1.55, 0.0, 1.46, 2.82], "volume_change_per_unit_strain": 1.14, "band_gap_eV": [2.046, 2.16, 2.271, 2.114, 1.959], "rise_of_the_valence_top_beyond_its_mean_slope_meV": [81, 38, 0, 71, 139], "what_spin–orbit_coupling_would_add_to_that_rise_meV": [0, 0, 0, -18, -24], "charge_+2": {"change_in_formation_energy_meV": [343, 168, 0, 50, 91], "the_same_at_the_conduction_band_meV": [-107, -54, 0, -264, -533], "mean_distance_from_Si_to_its_3_nearest_P_Å": [2.247, 2.254, 2.261, 2.268, 2.275], "mean_distance_from_Te_to_its_1_nearest_Si_Å": [2.537, 2.545, 2.553, 2.56, 2.568]}, "charge_0": {"change_in_formation_energy_meV": [141, 73, 0, -78, -160], "mean_distance_from_Si_to_its_3_nearest_P_Å": [2.279, 2.287, 2.296, 2.304, 2.312], "mean_distance_from_Te_to_its_3_nearest_Ga_Å": [2.598, 2.606, 2.613, 2.621, 2.628]}, "(+2/0)_above_the_valence_band_eV": [1.378, 1.432, 1.479, 1.415, 1.354]}, "uniaxial_stress_along_[1 1 0]_unless_another_is_named": {"strain_%": [-1.0, 0.0, 1.0], "stress_GPa": [-1.5, 0.0, 1.44], "volume_change_per_unit_strain": 0.56, "band_gap_eV": [2.175, 2.271, 2.183], "rise_of_the_valence_top_beyond_its_mean_slope_meV": [60, 0, 34], "what_spin–orbit_coupling_would_add_to_that_rise_meV": [-17, 0, -6], "charge_+2": {"direction": ["[1 -1 0]", null, "[1 1 0]"], "change_in_formation_energy_meV": [160, 0, 19], "the_same_at_the_conduction_band_meV": [-31, 0, -157], "mean_distance_from_Si_to_its_3_nearest_P_Å": [2.256, 2.261, 2.263], "mean_distance_from_Te_to_its_1_nearest_Si_Å": [2.552, 2.553, 2.56]}, "charge_0": {"direction": ["[1 -1 0]", null, "[1 1 0]"], "change_in_formation_energy_meV": [21, 0, -53], "mean_distance_from_Si_to_its_3_nearest_P_Å": [2.288, 2.296, 2.296], "mean_distance_from_Te_to_its_3_nearest_Ga_Å": [2.608, 2.613, 2.615]}, "(+2/0)_above_the_valence_band_eV": [1.409, 1.479, 1.443]}}, "run_times": ["HSE06 relaxation and search for lower states of the perfect supercell, in the DFT code (256 atoms): 56 s on one H200.", "HSE06 relaxation and search for lower states, in the DFT code, 2 runs (256 atoms): 66 to 74 s each on one H100.", "HSE06 relaxations and searches for lower states under strain of the perfect supercell, in the DFT code, 3 runs (256 atoms): 96 to 100 s each on one H200.", "HSE06 relaxations and searches for lower states under strain of the perfect supercell, in the DFT code (256 atoms): 179 s on one H100.", "HSE06 relaxations and searches for lower states under strain, in the DFT code, 2 runs (256 atoms): 482 to 530 s each on one H100.", "DD-r²SCAN relaxation and search for lower states of the perfect supercell, in the DFT code (256 atoms): 72 s on one H100.", "DD-r²SCAN relaxation and search for lower states, in the DFT code, 2 runs (256 atoms): 99 to 108 s each on one H100.", "r²SCAN relaxation and search for lower states of the perfect supercell, in the DFT code (256 atoms): 176 s on 32 vCPUs (AMD EPYC).", "r²SCAN relaxation and search for lower states, in the DFT code, 2 runs (256 atoms): 327 to 337 s each on 32 vCPUs (AMD EPYC 9755, Intel Xeon 6975P-C)."]}